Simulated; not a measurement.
{"series": "Wet etching by H₃O⁺ (hydrolysis), with 3 further water molecules: Si–H, with OH or F on the centre", "what_changes": "the number of F groups on the centre", "about": "These values are gathered from the members' own records, and the series may have further members that aren't given here. A pair of members is compared in the methods that have both. The methods disagree on it if two put it in opposite orders, each by more than any stated margin, and it's otherwise too close to tell if one is within that margin. Signs are counted likewise. A percentage is null where the mean size is within the margin. Agreement between methods doesn't show that they're right.", "quantities": [{"quantity": "the free-energy barrier at 25 °C, in kJ/mol, as the largest rise from the separate reactants, their complex or an intermediate", "methods_and_checks": ["Each cluster is a free molecule, whose name gives the bond that breaks after a dash, or as atoms 1 and 2 of its SMILES, and one step's rate isn't a film's etch rate. The functionals' values are def2-TZVPD single points by PySCF 2.15.1, in SMD water unless another continuum is named, on B3LYP-D4's structures, which a learned potential proposed, and with B3LYP-D4's vibrations. Any CCSD(T) is Psi4 1.11's DLPNO, with MP2's correction to the basis limit and ωB97M-V's solvation. The separate reactants are the cluster alone, and the etchant with its waters, each at 1 mol/L but for water, which is pure. Every method's barrier is along the path whose top is the lowest found by ωB97M-V, though it may start from a minimum beside that path, and every method's highest free energy is on that same path, which needn't be the lowest by the other methods. These calculations missed their check against measurements. ωB97M-V's barriers are 13 kJ/mol (17%) off on average for molecules in water, and order 49 of 53 clearly different pairs rightly, but its differences are about as far off as the measured ones are large. Against films' etch rates it's 27 kJ/mol (30%) off for Si, Ge and their compounds, and 44 (54%) too low for metals' oxides. It orders only 24 of 35 clear pairs of films rightly, and wrongly makes nitride faster than silica in dilute HF, and Ge slower than Si in H₂O₂.", "H₃O⁺ has to stay beside the bond, and one of its own few waters attacks, so its barrier is probably higher than in a bath. ", "Water's own path also runs in such a bath, so a barrier above water's doesn't mean that this etchant slows the step."], "members": [{"member": "Si(OH)₃–H", "note": "Associative. Its record lists a doubt.", "PBE0-D3(BJ)": 113.9, "r²SCAN-D4": 99.6, "LC-ωPBE-D3(BJ)": 122.7, "CCSD(T)": 127.7, "ωB97M-V in C-PCM": 123.6}, {"member": "SiF₃–H", "note": "Associative.", "PBE0-D3(BJ)": 106.1, "r²SCAN-D4": 88.3, "LC-ωPBE-D3(BJ)": 105.9, "CCSD(T)": 117.0, "ωB97M-V in C-PCM": 117.1}]}, {"quantity": "the path's highest free energy above the separate reactants at 25 °C, in kJ/mol", "methods_and_checks": ["Each cluster is a free molecule, whose name gives the bond that breaks after a dash, or as atoms 1 and 2 of its SMILES, and one step's rate isn't a film's etch rate. The functionals' values are def2-TZVPD single points by PySCF 2.15.1, in SMD water unless another continuum is named, on B3LYP-D4's structures, which a learned potential proposed, and with B3LYP-D4's vibrations. Any CCSD(T) is Psi4 1.11's DLPNO, with MP2's correction to the basis limit and ωB97M-V's solvation. The separate reactants are the cluster alone, and the etchant with its waters, each at 1 mol/L but for water, which is pure. Every method's barrier is along the path whose top is the lowest found by ωB97M-V, though it may start from a minimum beside that path, and every method's highest free energy is on that same path, which needn't be the lowest by the other methods. These calculations missed their check against measurements. ωB97M-V's barriers are 13 kJ/mol (17%) off on average for molecules in water, and order 49 of 53 clearly different pairs rightly, but its differences are about as far off as the measured ones are large. Against films' etch rates it's 27 kJ/mol (30%) off for Si, Ge and their compounds, and 44 (54%) too low for metals' oxides. It orders only 24 of 35 clear pairs of films rightly, and wrongly makes nitride faster than silica in dilute HF, and Ge slower than Si in H₂O₂.", "H₃O⁺ has to stay beside the bond, and one of its own few waters attacks, so its barrier is probably higher than in a bath. ", "Water's own path also runs in such a bath, so a barrier above water's doesn't mean that this etchant slows the step."], "members": [{"member": "Si(OH)₃–H", "PBE0-D3(BJ)": 113.9, "r²SCAN-D4": 99.6, "LC-ωPBE-D3(BJ)": 122.7, "CCSD(T)": 127.7, "ωB97M-V in C-PCM": 123.6}, {"member": "SiF₃–H", "PBE0-D3(BJ)": 106.1, "r²SCAN-D4": 88.3, "LC-ωPBE-D3(BJ)": 105.9, "CCSD(T)": 117.0, "ωB97M-V in C-PCM": 117.1}]}]}